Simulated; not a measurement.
{"formula": "MgZn(SO4)2", "space_group": "P2_1/c", "property": "effective masses", "method": {"name": "r²SCAN without spin–orbit coupling or phonons, as the bare bands' conductivity masses, averaged over each edge's carriers at 300 K", "program": "The DFT code and BoltzTraP2 26.3.1", "known_error": "We have no test on bands as narrow as its holes', whose masses depend strongly on the functional, and whose real carriers often hop as small polarons, while in our tests the electrons' masses of 12 semiconductors were 8% off HSE06's."}, "notes": ["A carrier's mass is the harmonic mean over directions.", "The distance to the next band is the least at one k-point, among the states within 0.1 eV of the edge.", "Coordinates of k are in the reciprocal axes of the conventional cell.", "The remaining notes are on the crystal's structure and ground state.", "The gap in r²SCAN is typically 20 to 30% too narrow, by our tests."], "structure": {"cell": {"a": 4.77, "b": 8.606, "c": 8.081, "beta": 124.26}, "sites": [["Mg", "2a", 0, 0, 0], ["Zn", "2d", 0.5, 0, 0.5], ["S", "4e", 0.2817, 0.1784, 0.7535], ["O", "4e", -0.0063, 0.1248, 0.7611], ["O", "4e", 0.2334, 0.1218, 0.5674], ["O", "4e", 0.2898, 0.1473, 0.2461], ["O", "4e", 0.399, 0.6276, 0.5671]], "relaxed_in": "r²SCAN", "starting_structure": "a guess, made by putting other elements into another crystal's structure, and relaxing or resizing it with learned potentials"}, "values": {"electron_mass_mₑ": 0.56, "electron_masses_by_direction_mₑ": {"along b": 0.49, "at 15° from c": 0.53, "at 15° from the normal to the bc plane": 0.71}, "electron_density_of_states_mass_mₑ": 0.56, "effective_density_of_conduction_states_at_300_K_per_cm3": 1e+19, "conduction_bottom_at": "Γ", "distance_to_the_next_conduction_band_eV": 1.76, "hole_mass_mₑ": 3.7, "hole_masses_by_direction_mₑ": {"at 8° from a": 2.8, "along b": 3.0, "at 8° from the normal to the ab plane": 9.4}, "hole_density_of_states_mass_mₑ": 8.1, "effective_density_of_valence_states_at_300_K_per_cm3": 5.8e+20, "valence_top_at": "near k = (0.01, 0, 0.44)", "distance_to_the_next_valence_band_eV": 0.0}, "ground_state": {"method": "r²SCAN", "program": "dft", "energy_above_hull_meV_per_atom": 2, "magnetic_order": "none"}, "run_times": {"this_property": ["r²SCAN single point with band energies, 5 runs (24 atoms, 36 k-points): from 14 s (bands at 64 k-points) to 20 s (bands at 285 k-points) on 16 vCPUs (AMD EPYC), summing to 87 s.", "r²SCAN single point with band energies (24 atoms, 36 k-points, bands at 1 k-point): 12 s on 4 vCPUs (AMD EPYC).", "BoltzTraP2, band interpolation and Boltzmann transport (24 atoms, 7 bands, 570 irreducible k-points): 7 s on 4 vCPUs (AMD EPYC).", "Together these used 24 vCPU-minutes."]}}